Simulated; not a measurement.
{"formula": "NaSF5", "space_group": "Pnma", "property": "effective masses", "method": {"name": "r²SCAN without spin–orbit coupling or phonons, as the bare bands' conductivity masses, averaged over each edge's carriers at 300 K", "program": "The DFT code and BoltzTraP2 26.3.1"}, "notes": ["A carrier's mass is the harmonic mean over directions.", "The distance to the next band is the least at one k-point, among the states within 0.1 eV of the edge.", "Coordinates of k are in the reciprocal axes of the conventional cell.", "The remaining notes are on the crystal's structure and ground state.", "The gap of a halide in r²SCAN is typically 25 to 35% too narrow, by our tests."], "caution": "Some of these results are doubtful; see the notes after them.", "structure": {"cell": {"a": 9.467, "b": 5.63, "c": 7.345}, "sites": [["Na", "4c", 0.0072, 0.25, 0.1594], ["S", "4c", 0.2741, 0.25, 0.8753], ["F", "4c", 0.3156, 0.25, 0.0862], ["F", "8d", 0.1017, 0.5369, 0.3502], ["F", "8d", 0.146, 0.027, 0.948]], "relaxed_in": "r²SCAN", "starting_structure": "a guess, made by putting other elements into another crystal's structure, and relaxing or resizing it with learned potentials"}, "values": {"electron_mass_mₑ": 7.0, "electron_masses_by_direction_mₑ": {"along b": 4.1, "along a": 8.7, "along c": 14}, "electron_density_of_states_mass_mₑ": 9.5, "effective_density_of_conduction_states_at_300_K_per_cm3": 7.3e+20, "conduction_bottom_at": "near k = (0, 0, 0.25)", "distance_to_the_next_conduction_band_eV": 0.0, "hole_mass_mₑ": 11, "hole_masses_by_direction_mₑ": {"along b": 8.0, "along a": 9.2, "along c": 21}, "hole_density_of_states_mass_mₑ": 16, "effective_density_of_valence_states_at_300_K_per_cm3": 1.6e+21, "valence_top_at": "near k = (0, 0.22, 0)", "distance_to_the_next_valence_band_eV": 0.0}, "ground_state": {"method": "r²SCAN", "program": "dft", "energy_above_hull_meV_per_atom": 60, "magnetic_order": "none"}, "notes_on_the_results": {"notes": ["A check of the slopes at some points suggests that the interpolation makes the holes about 10% too heavy."], "on_the_method": {"known_error": "We have no test on bands as narrow as its electrons' and holes', whose masses depend strongly on the functional, and whose real carriers often hop as small polarons."}}, "run_times": {"this_property": ["r²SCAN single point with band energies, 6 runs (28 atoms, 24 k-points): from 12 s (bands at 36 k-points) to 68 s (bands at 320 k-points) on 16 vCPUs, summing to 3.0 min.", "r²SCAN single point with band energies (28 atoms, 24 k-points, bands at 2 k-points): 14 s on 4 vCPUs (Intel Xeon).", "BoltzTraP2, band interpolation and Boltzmann transport (28 atoms, 8 bands, 589 irreducible k-points): 11 s on 4 vCPUs (AMD EPYC).", "Together these used 49 vCPU-minutes."]}}